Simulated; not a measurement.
{"series": "Paramagnetic pairs with Bi on a site of Ge in germanium, at the charge 0", "what_changes": "its partner (a small v is a vacancy)", "about": "These values are gathered from the members' own records, and the series may have further members that aren't given here. A pair of members is compared in the methods that have both. The methods disagree on it if two put it in opposite orders, each by more than any stated margin, and it's otherwise too close to tell if one is within that margin. Signs are counted likewise. A percentage is null where the mean size is within the margin. Agreement between methods doesn't show that they're right.", "quantities": [{"quantity": "the principal hyperfine coupling of ⁷³Ge, for the shell and along the axis where it's largest in HSE06, in MHz", "methods_and_checks": ["These are calculated by DFT in VASP, in HSE06, a dielectric-dependent PBE0, r²SCAN and PBEsol, all at HSE06's static structure, with no spin–orbit coupling. Even in the hybrids, a small isotropic part can be off by tens of per cent or more for that reason, as each record's tests on radicals show. Each cell has one k-point. For the same spin density a coupling goes as 1/S. Against measured couplings, HSE06's median error in size was 7% for nuclei other than transition-metal guests' own, which passed our check, and 39% for those, which missed it: d³ and d⁵ ions were too small, and the d⁷ and d⁸ ions of Co, Ni and Cu too large."], "members": [{"member": "C_Ge, S = 1/2", "HSE06": -26.2, "DD-PBE0": -22.1, "r²SCAN": -26.5, "PBEsol": -19.1}, {"member": "S_Ge, S = 1/2", "note": "its one k-point may be rough; never the lowest charge. In PBEsol this coupling differs between the one k-point and a mesh by 25% of the larger.", "HSE06": -257.0, "DD-PBE0": -220.0, "r²SCAN": -243.0, "PBEsol": -194.0}, {"member": "v_Ge, S = 1/2", "note": "its one k-point may be rough; its spin is spread widely. In PBEsol this coupling differs between the one k-point and a mesh by 52% of the larger.", "HSE06": -127.0, "DD-PBE0": -92.9, "r²SCAN": -106.0, "PBEsol": -79.9}], "agreement": {"margin": 1.0, "all methods": {"on_each_member's_sign": {"agree": 3, "disagree": 0}, "on_each_pair's_order": {"agree": 3, "disagree": 0}}, "DD-PBE0 against HSE06": {"on_each_member's_sign": {"agree": 3, "disagree": 0}, "on_each_pair's_order": {"agree": 3, "disagree": 0}, "mean_difference": 25.1, "mean_absolute_difference_as_percent_of_the_mean_size": 18.3, "mean_absolute_difference_in_changes_between_members_as_percent_of_their_mean_size": 14.3}, "r²SCAN against HSE06": {"on_each_member's_sign": {"agree": 3, "disagree": 0}, "on_each_pair's_order": {"agree": 3, "disagree": 0}, "mean_difference": 11.6, "mean_absolute_difference_as_percent_of_the_mean_size": 8.6, "mean_absolute_difference_in_changes_between_members_as_percent_of_their_mean_size": 9.2}, "PBEsol against HSE06": {"on_each_member's_sign": {"agree": 3, "disagree": 0}, "on_each_pair's_order": {"agree": 3, "disagree": 0}, "mean_difference": 39.1, "mean_absolute_difference_as_percent_of_the_mean_size": 28.6, "mean_absolute_difference_in_changes_between_members_as_percent_of_their_mean_size": 24.2}}}]}